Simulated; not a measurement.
{"material": "Fm-3m CaTe(100) on P2₁/c As₂Se₃(010)", "family": "junctions of semiconductors and insulators", "design": {"substrate": "As2Se3", "film": "CaTe", "fit": 1}, "method": "One abrupt interface between two stoichiometric slabs in vacuum, at 0 K, with the film strained to the substrate. Indices are on the axes of each space group's standard setting. Each crystal was relaxed beforehand in r²SCAN+rVV10 in VASP. The learned potential PET-MAD ranked its faces and endings, and with D3 chose the arrangement, and but for magnetic metals and some other magnets set the film's thinning and inner displacements and each slab's far face, which DFT holds as they are. r²SCAN+rVV10 in our DFT code (PAW, 480 eV, dipole correction) relaxed up to 6 Å on each side of the interface, and the same atoms of each slab alone, for up to three pairs of endings. The values are those of the pair with the highest work of separation less the cost of its two cuts, which is the potential's less what the bare slabs gain in DFT. Band edges are those of the unstrained bulk crystals in HSE06, plus any spin–orbit shift from r²SCAN in VASP, lined up by the atoms' potentials in each slab's middle, and followed to the interface along any field there.", "check_against_measurements": {"summary": "The valence offsets were compared with published measurements on 103 pairs, whatever face was measured, and the conduction offsets on 40, many of them derived from measured gaps. They were 0.91 and 0.93 eV off (root mean square). Half of the valence offsets were within 0.38 eV, but 19 missed by over 1 eV, and the worst by 3.9 eV. Sorted afterwards, those with a face that is said to be made neutral by a partly filled plane, or with a warning of a field, did no better than predicting no change, and those with a gap of over 6 eV were about 1.2 eV off. The work and the dipole are unchecked. About a fifth of the library was added after this comparison: most of its magnets, ordered alloys and semimetals, every crystal of over 24 atoms, and those with Pr, Nd or a noble gas.", "properties": {"valence offset": {"bar": "missed, with a mean error in a change of 0.92 eV, against a bar of 0.35 and 1.76 for predicting no change", "least_change_taken_as_resolved": "0.95 eV"}, "conduction offset": {"bar": "missed, with a mean error in a change of 0.70 eV, against a bar of 0.35 and 1.42 for predicting no change", "least_change_taken_as_resolved": "0.95 eV"}}}, "known_limit": "Our DFT code often warns that a k-mesh, which is shifted off Γ, lacks the crystal's symmetry. For 107 bulk crystals with that warning, the HSE06 gaps were within 0.1 eV of VASP's. Its effect on the slabs is untested.", "warnings": ["Nothing tests how far the two crystals would react in time, or whether this interface could be grown. Other faces, endings or oxygen contents can give very different values."], "substrate": {"formula": "As2Se3", "space_group": "P2_1/c", "lattice_lengths_A": [4.306, 9.982, 12.828], "face": "(010)", "cells_in_the_ending": 1, "outer_planes_before_relaxing": "Se₂, As₂Se at 1.0 Å, As₂Se at 2.2 Å, Se₂ at 3.0 Å", "on_the_relaxed_bare_face": "each element's outermost atom lies at a depth of 0.0 Å for Se and 0.8 Å for As", "hse06_gap_eV": 1.96, "r2scan_rvv10_gap_without_spin_orbit_coupling_eV": 1.47, "spin_orbit_coupling_included": true, "bare_ionisation_energy_eV": 5.66, "bare_electron_affinity_eV": 3.69}, "film": {"formula": "CaTe", "space_group": "Fm-3m", "lattice_lengths_A": [6.36, 6.36, 6.36], "face": "(100)", "cells_in_the_ending": 1, "outer_planes_before_relaxing": "CaTe, CaTe at 3.2 Å", "on_the_relaxed_bare_face": "each element's outermost atom lies at a depth of 0.0 Å for Te and 0.2 Å for Ca", "note": "The lattice lengths are the unstrained crystal's, and the bare levels the strained film's.", "hse06_gap_eV": 2.02, "r2scan_rvv10_gap_without_spin_orbit_coupling_eV": 1.9, "spin_orbit_coupling_included": true, "bare_ionisation_energy_eV": 4.63, "bare_electron_affinity_eV": 2.61}, "fit": "8 cells of CaTe(100) on 3 of As₂Se₃(010), with [010] along [101], in 156.6 Å² and 246 atoms; the film is strained by +1.6% and −4.7% in the plane and +0.8% along its normal", "values": {"valence_offset_eV": 0.9, "conduction_offset_eV": 0.96, "work_of_separation_J_per_m2": 0.3, "shortest_distance_across_A": 3.25, "interface_dipole_eV": -0.12, "alignment": "staggered (type II), with the lower conduction edge in As₂Se₃ and the higher valence edge in CaTe"}, "standard_errors": {}, "definitions": {"valence_offset_eV": "The film's valence edge less the substrate's.", "conduction_offset_eV": "The film's conduction edge less the substrate's.", "work_of_separation_J_per_m2": "The energy to part the interface into two relaxed slabs, with the film still strained.", "shortest_distance_across_A": "The shortest distance between an atom of the substrate and one of the film.", "interface_dipole_eV": "How far joining raises the film's levels against the substrate's, from where a common vacuum level puts them."}, "search": ["the learned potential PET-MAD, with D3's dispersion, relaxed 32 placings, and has a work of separation of 0.34 J/m² for this one", "As₂Se₃ ends, before relaxing and in one cell of its face, in Se₂, As₂Se at 1.0 Å, As₂Se at 2.2 Å, Se₂ at 3.0 Å", "CaTe ends, before relaxing and in one cell of its face, in CaTe, CaTe at 3.2 Å"], "other_endings": [], "bonding": "shortest distance across 3.25 Å (Ca–Se, the film's atom first); contacts within 1.17 times their covalent radii and 0.7 Å of both atoms' shortest: Ca–Se 2.6 per nm² at 3.25–3.35 Å", "structure": {"cell_A": [[-0.109, 12.122, 0.0], [-12.919, 0.0, 0.0], [0.0, 0.0, 56.0]], "symbols": "Se Se As As Se Se As As Se Se Se Se As As Se Se As As Se Se Se Se As As Se Se As As Se Se Se Se As As Se Se As As Se Se Se Se As As Se Se As As Se Se Se Se As As Se Se As As Se Se Se Se As As Se Se As As Se Se Se Se As As Se Se As As Se Se Se Se As As Se Se As As Se Se Se Se As As Se Se As As Se Se Se Se As As Se Se As As Se Se Se Se As As Se Se As As Se Se Se Se As As Se Se As As Se Se Se Se As As Se Se As As Se Se Se Se As As Se Se As As Se Se Ca Te Ca Te Ca Te Ca Te Ca Te Ca Te Ca Te Ca Te Ca Te Ca Te Ca Te Ca Te Ca Te Ca Te Ca Te Ca Te Ca Te Ca Te Ca Te Ca Te Ca Te Ca Te Ca Te Ca Te Ca Te Ca Te Ca Te Ca Te Ca Te Ca Te Ca Te Ca Te Ca Te Ca Te Ca Te Ca Te Ca Te Ca Te Ca Te Ca Te Ca Te Ca Te Ca Te Ca Te Ca Te Ca Te Ca Te Ca Te", "substrate_atoms": 150, "positions_from_the_learned_potential_A": [[-6.3, 10.37, 6.99], [-6.23, 4.96, 7.14], [-4.76, 12.05, 7.84], [-4.67, 3.3, 7.98], [-8.28, 7.64, 8.04], [-6.08, 1.57, 8.98], [-6.87, 9.35, 9.07], [-6.87, 6.02, 9.19], [-8.44, 11.0, 9.9], [-8.4, 4.33, 10.07], [-4.49, 7.92, 11.97], [-4.44, 1.18, 12.26], [-6.0, 6.2, 12.82], [-6.0, 2.86, 13.04], [-6.81, 10.65, 13.08], [-4.6, 4.59, 14.04], [-8.21, 8.92, 14.09], [-8.1, 0.13, 14.31], [-6.64, 7.25, 14.87], [-6.59, 1.86, 15.16], [-6.44, 10.26, 16.96], [-6.39, 4.88, 17.25], [-4.93, 11.99, 17.81], [-4.82, 3.2, 18.03], [-8.43, 7.53, 18.08], [-6.22, 1.47, 19.04], [-7.02, 9.26, 19.08], [-7.03, 5.93, 19.3], [-8.59, 10.94, 19.86], [-8.54, 4.2, 20.15], [-4.49, 7.92, 21.95], [-4.44, 1.18, 22.24], [-6.0, 6.2, 22.8], [-6.0, 2.86, 23.02], [-6.81, 10.65, 23.07], [-4.6, 4.59, 24.03], [-8.21, 8.92, 24.07], [-8.1, 0.13, 24.29], [-6.64, 7.25, 24.85], [-6.59, 1.86, 25.14], [-6.21, 10.35, 26.98], [-6.13, 5.0, 27.36], [-4.66, 0.0, 27.83], [-4.58, 3.31, 28.1], [-8.23, 7.58, 28.26], [-6.04, 1.6, 29.06], [-6.79, 9.37, 29.11], [-6.85, 5.94, 29.44], [-8.37, 11.07, 29.8], [-8.46, 4.19, 30.08], [-1.99, 10.37, 6.99], [-1.93, 4.96, 7.14], [-0.45, 12.05, 7.84], [-0.37, 3.3, 7.98], [-3.98, 7.64, 8.04], [-1.77, 1.57, 8.98], [-2.56, 9.35, 9.07], [-2.56, 6.02, 9.19], [-4.14, 11.0, 9.9], [-4.09, 4.33, 10.07], [-0.18, 7.92, 11.97], [-0.13, 1.18, 12.26], [-1.69, 6.2, 12.82], [-1.7, 2.86, 13.04], [-2.5, 10.65, 13.08], [-0.29, 4.59, 14.04], [-3.91, 8.92, 14.09], [-3.79, 0.13, 14.31], [-2.34, 7.25, 14.87], [-2.28, 1.86, 15.16], [-2.13, 10.26, 16.96], [-2.08, 4.88, 17.25], [-0.63, 11.99, 17.81], [-0.51, 3.2, 18.03], [-4.12, 7.53, 18.08], [-1.91, 1.47, 19.04], [-2.72, 9.26, 19.08], [-2.72, 5.93, 19.3], [-4.29, 10.94, 19.86], [-4.23, 4.2, 20.15], [-0.18, 7.92, 21.95], [-0.13, 1.18, 22.24], [-1.69, 6.2, 22.8], [-1.7, 2.86, 23.02], [-2.5, 10.65, 23.07], [-0.29, 4.59, 24.03], [-3.91, 8.92, 24.07], [-3.79, 0.13, 24.29], [-2.34, 7.25, 24.85], [-2.28, 1.86, 25.14], [-1.91, 10.31, 27.29], [-1.92, 4.97, 27.12], [-0.37, 12.04, 28.02], [-0.37, 3.25, 27.82], [-3.94, 7.65, 28.3], [-1.69, 1.59, 29.07], [-2.64, 9.38, 29.38], [-2.33, 6.02, 29.25], [-4.21, 11.13, 29.95], [-3.8, 4.33, 30.19], [-10.61, 10.37, 6.99], [-10.54, 4.96, 7.14], [-9.07, 12.05, 7.84], [-8.98, 3.3, 7.98], [-12.59, 7.64, 8.04], [-10.39, 1.57, 8.98], [-11.17, 9.35, 9.07], [-11.17, 6.02, 9.19], [-12.75, 11.0, 9.9], [-12.7, 4.33, 10.07], [-8.8, 7.92, 11.97], [-8.74, 1.18, 12.26], [-10.3, 6.2, 12.82], [-10.31, 2.86, 13.04], [-11.11, 10.65, 13.08], [-8.91, 4.59, 14.04], [-12.52, 8.92, 14.09], [-12.4, 0.13, 14.31], [-10.95, 7.25, 14.87], [-10.89, 1.86, 15.16], [-10.75, 10.26, 16.96], [-10.69, 4.88, 17.25], [-9.24, 11.99, 17.81], [-9.12, 3.2, 18.03], [-12.74, 7.53, 18.08], [-10.53, 1.47, 19.04], [-11.33, 9.26, 19.08], [-11.34, 5.93, 19.3], [-12.9, 10.94, 19.86], [-12.85, 4.2, 20.15], [-8.8, 7.92, 21.95], [-8.74, 1.18, 22.24], [-10.3, 6.2, 22.8], [-10.31, 2.86, 23.02], [-11.11, 10.65, 23.07], [-8.91, 4.59, 24.03], [-12.52, 8.92, 24.07], [-12.4, 0.13, 24.29], [-10.95, 7.25, 24.85], [-10.89, 1.86, 25.14], [-10.62, 10.29, 26.99], [-10.46, 4.96, 27.2], [-9.08, 12.02, 27.7], [-8.93, 3.22, 27.92], [-12.54, 7.64, 28.2], [-10.33, 1.5, 28.95], [-11.02, 9.3, 29.15], [-11.14, 5.94, 29.27], [-12.59, 10.95, 30.08], [-12.69, 4.2, 29.94], [-1.64, 11.92, 48.83], [-4.87, 11.92, 49.01], [-4.86, 11.92, 45.79], [-1.64, 11.92, 45.72], [-1.64, 11.91, 42.56], [-4.87, 11.91, 42.56], [-4.87, 11.91, 39.36], [-1.64, 11.91, 39.36], [-1.65, 11.93, 36.14], [-4.88, 11.89, 36.2], [-4.89, 11.88, 32.99], [-1.67, 11.95, 33.02], [-1.58, 5.86, 48.83], [-4.81, 5.86, 49.01], [-4.81, 5.86, 45.79], [-1.59, 5.86, 45.72], [-1.59, 5.85, 42.56], [-4.82, 5.85, 42.56], [-4.82, 5.85, 39.36], [-1.59, 5.85, 39.36], [-1.6, 5.85, 36.12], [-4.82, 5.85, 36.17], [-4.8, 5.79, 32.96], [-1.59, 5.9, 32.94], [-11.3, 8.89, 48.83], [-1.61, 8.89, 49.01], [-1.61, 8.89, 45.79], [-11.3, 8.89, 45.72], [-11.31, 8.88, 42.56], [-1.62, 8.88, 42.56], [-1.62, 8.88, 39.36], [-11.31, 8.88, 39.36], [-11.3, 8.89, 36.1], [-1.6, 8.89, 36.16], [-1.6, 8.93, 32.97], [-11.28, 8.86, 32.84], [-8.1, 11.92, 48.83], [-11.33, 11.92, 49.01], [-11.32, 11.92, 45.79], [-8.1, 11.92, 45.72], [-8.1, 11.91, 42.56], [-11.33, 11.91, 42.56], [-11.33, 11.91, 39.36], [-8.1, 11.91, 39.36], [-8.1, 11.93, 36.19], [-11.34, 11.9, 36.16], [-11.33, 11.92, 32.92], [-8.1, 11.95, 33.11], [-11.24, 2.83, 48.83], [-1.56, 2.83, 49.01], [-1.55, 2.82, 45.79], [-11.25, 2.83, 45.72], [-11.25, 2.82, 42.56], [-1.56, 2.82, 42.56], [-1.56, 2.82, 39.36], [-11.25, 2.82, 39.36], [-11.25, 2.81, 36.14], [-1.56, 2.84, 36.14], [-1.59, 2.85, 32.85], [-11.23, 2.81, 33.02], [-8.04, 5.86, 48.83], [-11.27, 5.86, 49.01], [-11.27, 5.86, 45.79], [-8.04, 5.86, 45.72], [-8.05, 5.85, 42.56], [-11.28, 5.85, 42.56], [-11.28, 5.85, 39.36], [-8.05, 5.85, 39.36], [-8.03, 5.86, 36.16], [-11.28, 5.86, 36.18], [-11.24, 5.83, 33.04], [-8.02, 5.92, 33.01], [-4.84, 8.89, 48.83], [-8.07, 8.89, 49.01], [-8.07, 8.89, 45.79], [-4.84, 8.89, 45.72], [-4.85, 8.88, 42.56], [-8.08, 8.88, 42.56], [-8.08, 8.88, 39.36], [-4.85, 8.88, 39.36], [-4.82, 8.87, 36.1], [-8.07, 8.89, 36.2], [-8.06, 8.93, 33.08], [-4.83, 8.83, 32.88], [-4.78, 2.83, 48.83], [-8.01, 2.83, 49.01], [-8.01, 2.82, 45.79], [-4.79, 2.83, 45.72], [-4.79, 2.82, 42.56], [-8.02, 2.82, 42.56], [-8.02, 2.82, 39.36], [-4.79, 2.82, 39.36], [-4.79, 2.8, 36.18], [-8.02, 2.84, 36.19], [-8.02, 2.85, 32.97], [-4.84, 2.76, 33.1]], "relaxed_positions_A": [[-6.3, 10.37, 6.99], [-6.23, 4.96, 7.14], [-4.76, 12.05, 7.84], [-4.67, 3.3, 7.98], [-8.28, 7.64, 8.04], [-6.08, 1.57, 8.98], [-6.87, 9.35, 9.07], [-6.87, 6.02, 9.19], [-8.44, 11.0, 9.9], [-8.4, 4.33, 10.07], [-4.49, 7.92, 11.97], [-4.44, 1.18, 12.26], [-6.0, 6.2, 12.82], [-6.0, 2.86, 13.04], [-6.81, 10.65, 13.08], [-4.6, 4.59, 14.04], [-8.21, 8.92, 14.09], [-8.1, 0.13, 14.31], [-6.64, 7.25, 14.87], [-6.59, 1.86, 15.16], [-6.44, 10.26, 16.96], [-6.39, 4.88, 17.25], [-4.93, 11.99, 17.81], [-4.82, 3.2, 18.03], [-8.43, 7.53, 18.08], [-6.22, 1.47, 19.04], [-7.02, 9.26, 19.08], [-7.03, 5.93, 19.3], [-8.59, 10.94, 19.86], [-8.54, 4.2, 20.15], [-4.49, 7.92, 21.95], [-4.44, 1.18, 22.24], [-6.0, 6.2, 22.8], [-6.0, 2.86, 23.02], [-6.81, 10.65, 23.07], [-4.6, 4.59, 24.03], [-8.21, 8.92, 24.07], [-8.1, 0.13, 24.29], [-6.64, 7.25, 24.85], [-6.59, 1.86, 25.14], [-6.21, 10.3, 26.99], [-6.16, 4.97, 27.35], [-4.67, -0.03, 27.82], [-4.6, 3.29, 28.08], [-8.22, 7.57, 28.23], [-6.05, 1.57, 29.04], [-6.81, 9.35, 29.14], [-6.87, 5.91, 29.44], [-8.4, 11.08, 29.78], [-8.47, 4.18, 30.1], [-1.99, 10.37, 6.99], [-1.93, 4.96, 7.14], [-0.45, 12.05, 7.84], [-0.37, 3.3, 7.98], [-3.98, 7.64, 8.04], [-1.77, 1.57, 8.98], [-2.56, 9.35, 9.07], [-2.56, 6.02, 9.19], [-4.14, 11.0, 9.9], [-4.09, 4.33, 10.07], [-0.18, 7.92, 11.97], [-0.13, 1.18, 12.26], [-1.69, 6.2, 12.82], [-1.7, 2.86, 13.04], [-2.5, 10.65, 13.08], [-0.29, 4.59, 14.04], [-3.91, 8.92, 14.09], [-3.79, 0.13, 14.31], [-2.34, 7.25, 14.87], [-2.28, 1.86, 15.16], [-2.13, 10.26, 16.96], [-2.08, 4.88, 17.25], [-0.63, 11.99, 17.81], [-0.51, 3.2, 18.03], [-4.12, 7.53, 18.08], [-1.91, 1.47, 19.04], [-2.72, 9.26, 19.08], [-2.72, 5.93, 19.3], [-4.29, 10.94, 19.86], [-4.23, 4.2, 20.15], [-0.18, 7.92, 21.95], [-0.13, 1.18, 22.24], [-1.69, 6.2, 22.8], [-1.7, 2.86, 23.02], [-2.5, 10.65, 23.07], [-0.29, 4.59, 24.03], [-3.91, 8.92, 24.07], [-3.79, 0.13, 24.29], [-2.34, 7.25, 24.85], [-2.28, 1.86, 25.14], [-1.91, 10.27, 27.26], [-1.95, 4.93, 27.11], [-0.37, 12.01, 27.98], [-0.39, 3.23, 27.79], [-3.93, 7.61, 28.27], [-1.69, 1.55, 29.04], [-2.64, 9.34, 29.36], [-2.35, 5.97, 29.25], [-4.24, 11.09, 29.94], [-3.83, 4.27, 30.19], [-10.61, 10.37, 6.99], [-10.54, 4.96, 7.14], [-9.07, 12.05, 7.84], [-8.98, 3.3, 7.98], [-12.59, 7.64, 8.04], [-10.39, 1.57, 8.98], [-11.17, 9.35, 9.07], [-11.17, 6.02, 9.19], [-12.75, 11.0, 9.9], [-12.7, 4.33, 10.07], [-8.8, 7.92, 11.97], [-8.74, 1.18, 12.26], [-10.3, 6.2, 12.82], [-10.31, 2.86, 13.04], [-11.11, 10.65, 13.08], [-8.91, 4.59, 14.04], [-12.52, 8.92, 14.09], [-12.4, 0.13, 14.31], [-10.95, 7.25, 14.87], [-10.89, 1.86, 15.16], [-10.75, 10.26, 16.96], [-10.69, 4.88, 17.25], [-9.24, 11.99, 17.81], [-9.12, 3.2, 18.03], [-12.74, 7.53, 18.08], [-10.53, 1.47, 19.04], [-11.33, 9.26, 19.08], [-11.34, 5.93, 19.3], [-12.9, 10.94, 19.86], [-12.85, 4.2, 20.15], [-8.8, 7.92, 21.95], [-8.74, 1.18, 22.24], [-10.3, 6.2, 22.8], [-10.31, 2.86, 23.02], [-11.11, 10.65, 23.07], [-8.91, 4.59, 24.03], [-12.52, 8.92, 24.07], [-12.4, 0.13, 24.29], [-10.95, 7.25, 24.85], [-10.89, 1.86, 25.14], [-10.65, 10.26, 26.96], [-10.45, 4.95, 27.23], [-9.12, 12.0, 27.67], [-8.92, 3.21, 27.92], [-12.53, 7.61, 28.2], [-10.33, 1.5, 28.93], [-11.05, 9.3, 29.16], [-11.17, 5.91, 29.32], [-12.61, 10.94, 30.06], [-12.71, 4.15, 29.92], [-1.64, 11.92, 48.84], [-4.87, 11.92, 49.02], [-4.87, 11.92, 45.79], [-1.64, 11.92, 45.73], [-1.64, 11.91, 42.57], [-4.87, 11.91, 42.57], [-4.87, 11.91, 39.36], [-1.64, 11.91, 39.36], [-1.64, 11.92, 36.17], [-4.87, 11.89, 36.21], [-4.87, 11.88, 33.05], [-1.67, 11.93, 33.01], [-1.58, 5.86, 48.84], [-4.81, 5.86, 49.02], [-4.81, 5.86, 45.79], [-1.59, 5.86, 45.73], [-1.59, 5.85, 42.57], [-4.82, 5.85, 42.57], [-4.82, 5.85, 39.36], [-1.59, 5.85, 39.36], [-1.6, 5.85, 36.15], [-4.82, 5.85, 36.17], [-4.82, 5.79, 33.0], [-1.6, 5.88, 32.91], [-11.3, 8.89, 48.84], [-1.61, 8.89, 49.02], [-1.61, 8.89, 45.79], [-11.3, 8.89, 45.73], [-11.31, 8.88, 42.57], [-1.62, 8.88, 42.57], [-1.62, 8.88, 39.36], [-11.31, 8.88, 39.36], [-11.31, 8.9, 36.13], [-1.61, 8.88, 36.16], [-1.62, 8.91, 33.02], [-11.3, 8.88, 32.78], [-8.1, 11.92, 48.84], [-11.33, 11.92, 49.02], [-11.32, 11.92, 45.79], [-8.1, 11.92, 45.73], [-8.1, 11.91, 42.57], [-11.33, 11.91, 42.57], [-11.33, 11.91, 39.36], [-8.1, 11.91, 39.36], [-8.1, 11.93, 36.21], [-11.33, 11.91, 36.17], [-11.34, 11.94, 32.98], [-8.09, 11.94, 33.08], [-11.25, 2.83, 48.84], [-1.56, 2.83, 49.02], [-1.55, 2.83, 45.79], [-11.25, 2.83, 45.73], [-11.25, 2.82, 42.57], [-1.56, 2.82, 42.57], [-1.56, 2.82, 39.36], [-11.25, 2.82, 39.36], [-11.25, 2.82, 36.17], [-1.56, 2.83, 36.17], [-1.58, 2.83, 32.97], [-11.23, 2.83, 33.01], [-8.04, 5.86, 48.84], [-11.27, 5.86, 49.02], [-11.27, 5.86, 45.79], [-8.05, 5.86, 45.73], [-8.05, 5.85, 42.57], [-11.28, 5.85, 42.57], [-11.28, 5.85, 39.36], [-8.05, 5.85, 39.36], [-8.04, 5.85, 36.18], [-11.28, 5.87, 36.19], [-11.27, 5.85, 33.08], [-8.04, 5.91, 32.96], [-4.84, 8.89, 48.84], [-8.07, 8.89, 49.02], [-8.07, 8.89, 45.79], [-4.84, 8.89, 45.73], [-4.85, 8.88, 42.57], [-8.08, 8.88, 42.57], [-8.08, 8.88, 39.36], [-4.85, 8.88, 39.36], [-4.84, 8.87, 36.13], [-8.08, 8.88, 36.2], [-8.07, 8.93, 33.1], [-4.84, 8.84, 32.83], [-4.79, 2.83, 48.84], [-8.02, 2.83, 49.02], [-8.01, 2.83, 45.79], [-4.79, 2.83, 45.73], [-4.79, 2.82, 42.57], [-8.02, 2.82, 42.57], [-8.02, 2.82, 39.36], [-4.79, 2.82, 39.36], [-4.8, 2.81, 36.2], [-8.03, 2.84, 36.2], [-8.02, 2.84, 33.03], [-4.84, 2.76, 33.1]], "largest_force_eV_per_A": 0.021}, "run_times": ["structure search with the learned potential PET-MAD and D3 (246 atoms): 305 s on 16 vCPUs (AMD EPYC).", "r²SCAN+rVV10 potentials and edges of a bulk crystal in our DFT code, 2 runs (2 to 20 atoms): 4 to 7 s each on 16 vCPUs (AMD EPYC).", "HSE06 band edges of a bulk crystal in our DFT code, 2 runs (2 to 20 atoms): 4 to 35 s each on 16 vCPUs (AMD EPYC).", "r²SCAN+rVV10 relaxation of a slab in our DFT code (246 atoms): 995 s on 60 vCPUs (AMD EPYC).", "r²SCAN+rVV10 single point of a slab in our DFT code (246 atoms): 281 s on 60 vCPUs (AMD EPYC).", "r²SCAN+rVV10 relaxation of a slab in our DFT code, 2 runs (96 to 150 atoms): 67 to 438 s each on 16 vCPUs (AMD EPYC).", "r²SCAN+rVV10 single point of a slab in our DFT code, 2 runs (96 to 150 atoms): 135 to 242 s each on 16 vCPUs (AMD EPYC).", "r²SCAN+rVV10 relaxation of a slab in our DFT code, with no result as it stopped with an error, 2 runs: 260 to 262 s each on 16 vCPUs (AMD EPYC).", "r²SCAN+rVV10 single point of a slab in our DFT code, with no result as it stopped with an error, 2 runs: 343 to 354 s each on 16 vCPUs (Intel Xeon)."]}